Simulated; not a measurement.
{"formula": "TlSe2F9", "space_group": "P-1", "property": "orbital make-up of the electronic states", "method": {"name": "r²SCAN+rVV10, with Löwdin's projections of the states", "program": "our DFT code", "known_error": "In our tests on 61 crystals, our DFT code and VASP agreed within 0.05 eV on a centre and 1 point on a share nine times in ten, but another choice of orbitals often changes a share by 10 to 60% of itself, and typically moves a centre by 0.1 eV, or by 0.3 for an early metal's d and 0.7 for a metal's p."}, "notes": ["Our DFT code projects the states on free atoms' orbitals, made orthogonal by Löwdin's method, and our own script averages over energy, so counts and shares are approximate.", "A shell's centre is the mean energy of the middle 80% of its filled states, over all its element's atoms, and its marks are the means around their 10% and 90% points. Its count includes its share of the bonds, so a formally empty shell has one too.", "What a shell has below the lowest energy that is counted, as in the 2s bands of N, O and F, is left out, so its count can be short.", "Energies are from the valence-band top, and states are counted down to −12 eV, or −17 for Tl 6s. A shell may have gaps between its marks, so its centre is a mean and needn't be a level. Weight in a distant band can pull a mark far out, and the centre too.", "The shares of the highest filled and the lowest empty state are means over any states that are degenerate with them. Those within 0.3 eV can differ, since a flatter band nearby can outweigh that state.", "The rest of the states lies in shells that aren't named, such as most elements' outer s, or in no orbital, as between the atoms.", "These states are calculated without spin–orbit coupling, which would split Se 4p and Tl 6p.", "The remaining notes are on the crystal's structure and ground state.", "Without spin–orbit coupling, the gap in r²SCAN+rVV10 of a halide of Tl or Pb is typically about 10% too narrow."], "structure": {"cell": {"a": 4.573, "b": 8.978, "c": 9.338, "alpha": 106.43, "beta": 91.39, "gamma": 97.23}, "sites": [["Tl", "2i", 0.1646, 0.2804, 0.0355], ["Se", "2i", 0.0973, 0.3952, 0.6711], ["Se", "2i", 0.3939, 0.9547, 0.6959], ["F", "2i", 0.0935, 0.4427, 0.3441], ["F", "2i", 0.1262, 0.9417, 0.8406], ["F", "2i", 0.1755, 0.7383, 0.4686], ["F", "2i", 0.1704, 0.6281, 0.2048], ["F", "2i", 0.227, 0.2227, 0.7213], ["F", "2i", 0.2981, 0.5306, 0.8502], ["F", "2i", 0.2831, 0.0402, 0.4093], ["F", "2i", 0.3888, 0.9197, 0.1543], ["F", "2i", 0.4966, 0.7874, 0.725]], "relaxed_in": "r²SCAN+rVV10", "starting_structure": "a guess, made by putting other elements into another crystal's structure, and relaxing or resizing it with learned potentials"}, "values": {"filled_shells": {"Tl 6s": {"electrons_per_atom": 1.9, "centre_eV": -1.28, "lower_mark_eV": -4.4, "upper_mark_eV": -0.1}, "Tl 6p": {"electrons_per_atom": 0.4, "centre_eV": -3.34, "lower_mark_eV": -5.8, "upper_mark_eV": -1.1}, "Se 4p": {"electrons_per_atom": 1.7, "centre_eV": -5.79, "lower_mark_eV": -7.0, "upper_mark_eV": -1.5}, "F 2p": {"electrons_per_atom": 5.4, "centre_eV": -3.31, "lower_mark_eV": -6.3, "upper_mark_eV": -1.6}}, "shares_within_0.3_eV_of_the_valence_band_top_percent": {"F 2p": 47, "Tl 6s": 37, "Se 4p": 6, "the rest": 9}, "shares_within_0.3_eV_of_the_conduction_band_bottom_percent": {"Se 4p": 64, "F 2p": 23, "Tl 6p": 3, "the rest": 10}, "shares_of_the_highest_filled_state_percent": {"F 2p": 50, "Tl 6s": 30, "Se 4p": 8, "the rest": 11}, "shares_of_the_lowest_empty_state_percent": {"Se 4p": 60, "F 2p": 20, "Tl 6p": 10, "the rest": 11}}, "ground_state": {"method": "r²SCAN+rVV10", "program": "our DFT code", "energy_above_hull_meV_per_atom": 0, "magnetic_order": "none"}, "run_times": {"this_property": ["Our DFT code, r²SCAN+rVV10 single point with density of states (24 atoms, 54 k-points, 588-point k-mesh for the density of states): 2.3 min on 16 vCPUs (Intel Xeon)."]}}